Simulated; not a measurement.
{"material": "Fm-3m ScAs(100) on P3₁21 Te(10-10)", "family": "metals on semiconductors and insulators", "design": {"substrate": "Te", "film": "ScAs", "fit": 1}, "method": "One abrupt interface between two stoichiometric slabs in vacuum, at 0 K, with the film strained to the substrate. Indices are on the axes of each space group's standard setting. Each crystal was relaxed beforehand in r²SCAN+rVV10 in VASP. The learned potential PET-MAD ranked its faces and endings, and with D3 chose the arrangement, and but for magnetic metals and some other magnets set the film's thinning and inner displacements and each slab's far face, which DFT holds as they are. r²SCAN+rVV10 in our DFT code (PAW, 480 eV, dipole correction) relaxed up to 6 Å on each side of the interface, and the same atoms of each slab alone, for up to three pairs of endings. The values are those of the pair with the highest work of separation less the cost of its two cuts, which is the potential's less what the bare slabs gain in DFT. Band edges are those of the unstrained bulk crystals in HSE06, plus any spin–orbit shift from r²SCAN in VASP, lined up by the atoms' potentials in each slab's middle, and followed to the interface along any field there.", "check_against_measurements": {"summary": "The barriers were compared with published measurements on 249 pairs, whatever face was measured and with a pair's two barriers related by its measured gap, and were 0.45 eV off for electrons and 0.53 for holes (root mean square), with the largest misses on wide gaps. Their differences between two substrates under one metal beat predicting none, though for electrons only narrowly without the gaps of over 5 eV, but those between two metals on one substrate didn't: they were 0.44 eV off against 0.38, though 70% of those measured at 0.2 eV or more had the right sign. The works were compared with those of 62 pairs, mostly from liquid drops on ceramics or glass and then raised by 28% (the median by which the solid metals' calculated surface energies exceed their liquids' measured surface tensions), and were 0.76 J/m² too high on average, most of all on nitrides, SiC and diamond, and their differences were worse than predicting none (1.04 against 0.54 J/m²). The dipole is unchecked. Where two metals' barriers were calculated to differ by 0.65 eV or more, the measured difference was typically a third of that, so a ranking of metals is the calculation's, and may not hold in real contacts. The 25 electron barriers that were calculated at 0.6 eV or less, with 1.5 eV or more for holes, were 0.5 eV too low on average. About a fifth of the library was added after this comparison: most of its magnets, ordered alloys and semimetals, every crystal of over 24 atoms, and those with Pr, Nd or a noble gas. Eleven electron barriers with those metals, seven of them Cr's, were then 0.77 eV off, or 0.43 without Cr on BN, which was 2.2 eV too low. Three more were stopped unfinished.", "properties": {"electron barrier": {"bar": "missed, with an error in a change of substrate of 0.63 eV, against a bar of 0.40 and 1.31 for predicting no change", "least_change_taken_as_resolved": "0.65 eV"}, "hole barrier": {"bar": "missed, with an error in a change of substrate of 0.80 eV, against a bar of 0.40 and 1.71 for predicting no change", "least_change_taken_as_resolved": "0.8 eV"}}, "failed": {"a barrier's change between two metals on one substrate": "an error of 0.44 eV, against a bar of 0.40 and 0.38 for predicting no change", "work of separation": "an error in a change of 1.04 J/m², against a bar of 0.45 and 0.54 for predicting no change"}}, "known_limit": "Against measurements of liquid metals on crystals with a gap, this method's works of separation did worse than predicting no change. They are those of ideal, clean faces, and can be many times the measured ones, above all on diamond, SiC and nitrides.", "warnings": ["Nothing tests how far the two crystals would react in time, or whether this interface could be grown. Other faces, endings or oxygen contents can give very different values."], "caution": "Some of these results are doubtful; see the notes after them.", "substrate": {"formula": "Te", "space_group": "P3_121", "lattice_lengths_A": [4.467, 4.467, 5.95], "face": "(10-10)", "cells_in_the_ending": 1, "outer_planes_before_relaxing": "Te, Te at 1.0 Å, Te at 2.1 Å", "hse06_gap_eV": 0.41, "r2scan_rvv10_gap_without_spin_orbit_coupling_eV": 0.34, "spin_orbit_coupling_included": true, "bare_ionisation_energy_eV": 4.7, "bare_electron_affinity_eV": 4.29}, "film": {"formula": "ScAs", "space_group": "Fm-3m", "lattice_lengths_A": [5.47, 5.47, 5.47], "face": "(100)", "cells_in_the_ending": 1, "outer_planes_before_relaxing": "ScAs, ScAs at 2.7 Å", "on_the_relaxed_bare_face": "each element's outermost atom lies at a depth of 0.0 Å for As and 0.2 Å for Sc", "note": "The lattice lengths are the unstrained crystal's, and the bare levels the strained film's.", "bare_work_function_eV": 4.32}, "fit": "10 cells of ScAs(100) on 6 of Te(10-10), with [01-3] along [1-210], in 159.5 Å² and 208 atoms; the film is strained by +3.3% and +3.2% in the plane and −1.2% along its normal", "values": {"electron_barrier_eV": 0.53, "hole_barrier_eV": -0.12, "work_of_separation_J_per_m2": 0.48, "shortest_distance_across_A": 2.79, "interface_dipole_eV": -0.5}, "standard_errors": {"electron_barrier_eV": 0.2, "hole_barrier_eV": 0.2, "interface_dipole_eV": 0.2}, "definitions": {"electron_barrier_eV": "The substrate's conduction edge less the Fermi level.", "hole_barrier_eV": "The Fermi level less the substrate's valence edge.", "work_of_separation_J_per_m2": "The energy to part the interface into two relaxed slabs, with the film still strained.", "shortest_distance_across_A": "The shortest distance between an atom of the substrate and one of the film.", "interface_dipole_eV": "How far joining raises the film's levels against the substrate's, from where a common vacuum level puts them.", "standard_errors": "Rough allowances for tied endings, a field in a slab, charge in r²SCAN's bands or a semimetal's gap on the k-mesh. They aren't statistical, and leave out the method's own error."}, "search": ["the learned potential PET-MAD, with D3's dispersion, relaxed 32 placings, and has a work of separation of 0.61 J/m² for this one", "Te ends, before relaxing and in one cell of its face, in Te, Te at 1.0 Å, Te at 2.1 Å", "ScAs ends, before relaxing and in one cell of its face, in ScAs, ScAs at 2.7 Å"], "other_endings": [], "bonding": "shortest distance across 2.79 Å (As–Te, the film's atom first); contacts within 1.17 times their covalent radii and 0.7 Å of both atoms' shortest: As–Te 1.3 per nm² at 2.79–2.85 Å, Sc–Te 7.5 per nm² at 2.92–3.38 Å", "structure": {"cell_A": [[8.933, 0.0, 0.0], [0.0, 17.851, 0.0], [0.0, 0.0, 50.4]], "symbols": "Te Te Te Te Te Te Te Te Te Te Te Te Te Te Te Te Te Te Te Te Te Te Te Te Te Te Te Te Te Te Te Te Te Te Te Te Te Te Te Te Te Te Te Te Te Te Te Te Te Te Te Te Te Te Te Te Te Te Te Te Te Te Te Te Te Te Te Te Te Te Te Te Te Te Te Te Te Te Te Te Te Te Te Te Te Te Te Te Te Te Te Te Te Te Te Te Te Te Te Te Te Te Te Te Te Te Te Te Sc As Sc As Sc As Sc As Sc As Sc As Sc As Sc As Sc As Sc As Sc As Sc As Sc As Sc As Sc As Sc As Sc As Sc As Sc As Sc As Sc As Sc As Sc As Sc As Sc As Sc As Sc As Sc As Sc As Sc As Sc As Sc As Sc As Sc As Sc As Sc As Sc As Sc As Sc As Sc As Sc As Sc As Sc As Sc As Sc As Sc As Sc As Sc As Sc As Sc As", "substrate_atoms": 108, "positions_from_the_learned_potential_A": [[2.75, 17.74, 7.68], [1.07, 1.9, 8.59], [2.82, 3.88, 9.71], [0.57, 17.84, 11.6], [3.28, 1.98, 12.62], [0.59, 3.97, 13.64], [2.83, 0.0, 15.46], [1.05, 1.98, 16.48], [2.83, 3.97, 17.51], [0.59, 0.0, 19.33], [3.28, 1.98, 20.35], [0.59, 3.97, 21.38], [2.83, 0.0, 23.19], [1.05, 1.98, 24.22], [2.75, 4.03, 25.27], [0.32, 0.24, 27.33], [2.37, 2.3, 28.55], [8.51, 3.74, 29.72], [2.75, 5.84, 7.68], [1.07, 7.85, 8.59], [2.82, 9.83, 9.71], [0.57, 5.94, 11.6], [3.28, 7.93, 12.62], [0.59, 9.92, 13.64], [2.83, 5.95, 15.46], [1.05, 7.93, 16.48], [2.83, 9.92, 17.51], [0.59, 5.95, 19.33], [3.28, 7.93, 20.35], [0.59, 9.92, 21.38], [2.83, 5.95, 23.19], [1.05, 7.93, 24.22], [2.72, 9.96, 25.27], [0.39, 5.82, 27.77], [3.2, 7.8, 28.16], [1.37, 10.68, 28.99], [2.75, 11.79, 7.68], [1.07, 13.8, 8.59], [2.82, 15.78, 9.71], [0.57, 11.89, 11.6], [3.28, 13.88, 12.62], [0.59, 15.87, 13.64], [2.83, 11.9, 15.46], [1.05, 13.88, 16.48], [2.83, 15.87, 17.51], [0.59, 11.9, 19.33], [3.28, 13.88, 20.35], [0.59, 15.87, 21.38], [2.83, 11.9, 23.19], [1.05, 13.88, 24.22], [2.7, 15.9, 25.27], [8.76, 12.3, 27.36], [2.93, 15.24, 28.99], [8.9, 15.89, 29.1], [7.22, 17.74, 7.68], [5.54, 1.9, 8.59], [7.28, 3.88, 9.71], [5.04, 17.84, 11.6], [7.75, 1.98, 12.62], [5.06, 3.97, 13.64], [7.29, 0.0, 15.46], [5.52, 1.98, 16.48], [7.29, 3.97, 17.51], [5.06, 0.0, 19.33], [7.75, 1.98, 20.35], [5.06, 3.97, 21.38], [7.29, 0.0, 23.19], [5.52, 1.98, 24.22], [7.25, 3.95, 25.29], [4.06, 0.71, 27.08], [7.11, 1.85, 27.91], [4.4, 4.32, 29.45], [7.22, 5.84, 7.68], [5.54, 7.85, 8.59], [7.28, 9.83, 9.71], [5.04, 5.94, 11.6], [7.75, 7.93, 12.62], [5.06, 9.92, 13.64], [7.29, 5.95, 15.46], [5.52, 7.93, 16.48], [7.29, 9.92, 17.51], [5.06, 5.95, 19.33], [7.75, 7.93, 20.35], [5.06, 9.92, 21.38], [7.29, 5.95, 23.19], [5.52, 7.93, 24.22], [7.16, 9.96, 25.28], [4.92, 5.94, 27.06], [8.19, 8.04, 28.9], [5.2, 9.69, 28.84], [7.22, 11.79, 7.68], [5.54, 13.8, 8.59], [7.28, 15.78, 9.71], [5.04, 11.89, 11.6], [7.75, 13.88, 12.62], [5.06, 15.87, 13.64], [7.29, 11.9, 15.46], [5.52, 13.88, 16.48], [7.29, 15.87, 17.51], [5.06, 11.9, 19.33], [7.75, 13.88, 20.35], [5.06, 15.87, 21.38], [7.29, 11.9, 23.19], [5.52, 13.88, 24.22], [7.13, 15.93, 25.27], [3.88, 12.12, 28.11], [6.58, 13.33, 28.76], [5.24, 17.03, 29.21], [6.72, 4.16, 42.54], [0.47, 5.05, 42.72], [0.47, 5.05, 39.97], [6.72, 4.16, 39.94], [6.73, 4.16, 37.25], [0.47, 5.05, 37.25], [0.46, 5.04, 34.55], [6.72, 4.17, 34.56], [6.59, 4.19, 31.91], [0.58, 5.16, 31.87], [8.51, 7.73, 42.54], [2.26, 8.62, 42.72], [2.26, 8.62, 39.97], [8.51, 7.73, 39.94], [8.51, 7.73, 37.25], [2.26, 8.62, 37.25], [2.25, 8.63, 34.53], [8.51, 7.72, 34.55], [8.52, 7.79, 31.82], [2.27, 8.65, 31.81], [3.15, 5.95, 42.54], [5.83, 6.84, 42.72], [5.83, 6.84, 39.97], [3.15, 5.94, 39.94], [3.15, 5.94, 37.25], [5.83, 6.83, 37.25], [5.83, 6.85, 34.52], [3.14, 5.95, 34.52], [3.22, 6.03, 31.8], [5.83, 6.85, 31.8], [6.72, 13.09, 42.54], [0.47, 13.98, 42.72], [0.47, 13.98, 39.97], [6.72, 13.08, 39.94], [6.73, 13.08, 37.25], [0.47, 13.97, 37.25], [0.45, 13.98, 34.53], [6.72, 13.08, 34.55], [6.73, 13.02, 31.82], [0.46, 13.94, 31.8], [1.36, 11.3, 42.54], [4.04, 12.19, 42.72], [4.05, 12.19, 39.97], [1.36, 11.3, 39.94], [1.37, 11.3, 37.25], [4.05, 12.19, 37.25], [4.05, 12.19, 34.54], [1.35, 11.3, 34.57], [1.35, 11.31, 31.89], [4.03, 12.19, 31.86], [4.93, 9.52, 42.54], [7.62, 10.41, 42.72], [7.62, 10.41, 39.97], [4.94, 9.51, 39.94], [4.94, 9.51, 37.25], [7.62, 10.4, 37.25], [7.61, 10.39, 34.52], [4.94, 9.51, 34.56], [4.91, 9.55, 31.86], [7.61, 10.4, 31.8], [8.51, 16.66, 42.54], [2.26, 17.55, 42.72], [2.26, 17.55, 39.97], [8.51, 16.65, 39.94], [8.51, 16.65, 37.25], [2.26, 17.54, 37.25], [2.26, 17.53, 34.55], [8.5, 16.66, 34.57], [8.55, 16.67, 31.9], [2.26, 17.53, 31.88], [3.15, 14.87, 42.54], [5.83, 15.76, 42.72], [5.83, 15.76, 39.97], [3.15, 14.87, 39.94], [3.15, 14.87, 37.25], [5.83, 15.76, 37.25], [5.83, 15.76, 34.54], [3.15, 14.86, 34.58], [3.13, 14.81, 31.9], [5.87, 15.69, 31.83], [1.36, 2.38, 42.54], [4.04, 3.27, 42.72], [4.05, 3.27, 39.97], [1.36, 2.37, 39.94], [1.37, 2.37, 37.25], [4.05, 3.26, 37.25], [4.04, 3.3, 34.6], [1.36, 2.38, 34.55], [1.38, 2.27, 31.86], [4.01, 3.12, 31.97], [4.93, 0.59, 42.54], [7.62, 1.48, 42.72], [7.62, 1.48, 39.97], [4.94, 0.59, 39.94], [4.94, 0.59, 37.25], [7.62, 1.48, 37.25], [7.63, 1.5, 34.53], [4.95, 0.59, 34.57], [4.92, 0.49, 31.9], [7.59, 1.47, 31.79]], "relaxed_positions_A": [[2.75, 17.74, 7.68], [1.07, 1.9, 8.59], [2.82, 3.88, 9.71], [0.57, 17.84, 11.6], [3.28, 1.98, 12.62], [0.59, 3.97, 13.64], [2.83, 0.0, 15.46], [1.05, 1.98, 16.48], [2.83, 3.97, 17.51], [0.59, 0.0, 19.33], [3.28, 1.98, 20.35], [0.59, 3.97, 21.38], [2.83, 0.0, 23.19], [1.05, 1.98, 24.22], [2.75, 4.03, 25.26], [0.6, 0.29, 27.38], [2.33, 2.42, 28.68], [8.4, 3.66, 29.73], [2.75, 5.84, 7.68], [1.07, 7.85, 8.59], [2.82, 9.83, 9.71], [0.57, 5.94, 11.6], [3.28, 7.93, 12.62], [0.59, 9.92, 13.64], [2.83, 5.95, 15.46], [1.05, 7.93, 16.48], [2.83, 9.92, 17.51], [0.59, 5.95, 19.33], [3.28, 7.93, 20.35], [0.59, 9.92, 21.38], [2.83, 5.95, 23.19], [1.05, 7.93, 24.22], [2.76, 9.93, 25.23], [0.32, 5.8, 27.77], [3.19, 7.78, 28.15], [1.33, 10.67, 28.98], [2.75, 11.79, 7.68], [1.07, 13.8, 8.59], [2.82, 15.78, 9.71], [0.57, 11.89, 11.6], [3.28, 13.88, 12.62], [0.59, 15.87, 13.64], [2.83, 11.9, 15.46], [1.05, 13.88, 16.48], [2.83, 15.87, 17.51], [0.59, 11.9, 19.33], [3.28, 13.88, 20.35], [0.59, 15.87, 21.38], [2.83, 11.9, 23.19], [1.05, 13.88, 24.22], [2.76, 15.86, 25.2], [8.75, 12.35, 27.39], [2.99, 15.17, 29.0], [9.13, 15.93, 29.14], [7.22, 17.74, 7.68], [5.54, 1.9, 8.59], [7.28, 3.88, 9.71], [5.04, 17.84, 11.6], [7.75, 1.98, 12.62], [5.06, 3.97, 13.64], [7.29, 0.0, 15.46], [5.52, 1.98, 16.48], [7.29, 3.97, 17.51], [5.06, 0.0, 19.33], [7.75, 1.98, 20.35], [5.06, 3.97, 21.38], [7.29, 0.0, 23.19], [5.52, 1.98, 24.22], [7.25, 3.96, 25.29], [4.04, 0.9, 27.14], [7.07, 1.55, 27.83], [4.47, 4.42, 29.49], [7.22, 5.84, 7.68], [5.54, 7.85, 8.59], [7.28, 9.83, 9.71], [5.04, 5.94, 11.6], [7.75, 7.93, 12.62], [5.06, 9.92, 13.64], [7.29, 5.95, 15.46], [5.52, 7.93, 16.48], [7.29, 9.92, 17.51], [5.06, 5.95, 19.33], [7.75, 7.93, 20.35], [5.06, 9.92, 21.38], [7.29, 5.95, 23.19], [5.52, 7.93, 24.22], [7.18, 9.96, 25.26], [4.97, 5.96, 27.06], [8.25, 8.06, 28.95], [5.16, 9.67, 28.87], [7.22, 11.79, 7.68], [5.54, 13.8, 8.59], [7.28, 15.78, 9.71], [5.04, 11.89, 11.6], [7.75, 13.88, 12.62], [5.06, 15.87, 13.64], [7.29, 11.9, 15.46], [5.52, 13.88, 16.48], [7.29, 15.87, 17.51], [5.06, 11.9, 19.33], [7.75, 13.88, 20.35], [5.06, 15.87, 21.38], [7.29, 11.9, 23.19], [5.52, 13.88, 24.22], [7.15, 15.93, 25.26], [3.93, 12.05, 28.05], [6.55, 13.33, 28.79], [5.22, 17.14, 29.18], [6.72, 4.18, 42.58], [0.47, 5.07, 42.76], [0.48, 5.07, 40.0], [6.72, 4.18, 39.98], [6.73, 4.18, 37.29], [0.47, 5.07, 37.29], [0.46, 5.05, 34.58], [6.72, 4.18, 34.6], [6.58, 4.21, 31.94], [0.56, 5.12, 31.84], [8.51, 7.75, 42.58], [2.26, 8.64, 42.76], [2.26, 8.64, 40.0], [8.51, 7.75, 39.98], [8.51, 7.75, 37.29], [2.26, 8.64, 37.29], [2.26, 8.64, 34.56], [8.51, 7.73, 34.59], [8.52, 7.79, 31.9], [2.27, 8.65, 31.83], [3.15, 5.97, 42.58], [5.83, 6.86, 42.76], [5.84, 6.86, 40.0], [3.15, 5.96, 39.98], [3.15, 5.96, 37.29], [5.83, 6.86, 37.29], [5.83, 6.87, 34.57], [3.14, 5.96, 34.56], [3.23, 6.03, 31.85], [5.84, 6.88, 31.82], [6.72, 13.11, 42.58], [0.47, 14.0, 42.76], [0.48, 14.0, 40.0], [6.72, 13.11, 39.98], [6.73, 13.1, 37.29], [0.47, 14.0, 37.29], [0.47, 13.99, 34.56], [6.73, 13.1, 34.58], [6.74, 13.03, 31.89], [0.48, 13.96, 31.81], [1.36, 11.32, 42.58], [4.05, 12.21, 42.76], [4.05, 12.21, 40.0], [1.36, 11.32, 39.98], [1.37, 11.32, 37.29], [4.05, 12.21, 37.29], [4.05, 12.2, 34.58], [1.36, 11.32, 34.6], [1.37, 11.31, 31.94], [4.05, 12.2, 31.87], [4.94, 9.54, 42.58], [7.62, 10.43, 42.76], [7.62, 10.43, 40.0], [4.94, 9.53, 39.98], [4.94, 9.53, 37.29], [7.62, 10.43, 37.29], [7.62, 10.42, 34.56], [4.94, 9.53, 34.6], [4.92, 9.57, 31.92], [7.62, 10.41, 31.82], [8.51, 16.68, 42.58], [2.26, 17.57, 42.76], [2.26, 17.57, 40.0], [8.51, 16.68, 39.98], [8.51, 16.67, 37.29], [2.26, 17.57, 37.29], [2.27, 17.55, 34.59], [8.51, 16.67, 34.61], [8.59, 16.67, 31.95], [2.29, 17.55, 31.91], [3.15, 14.89, 42.58], [5.83, 15.78, 42.76], [5.84, 15.78, 40.0], [3.15, 14.89, 39.98], [3.15, 14.89, 37.29], [5.83, 15.78, 37.29], [5.84, 15.77, 34.58], [3.16, 14.88, 34.62], [3.17, 14.81, 31.96], [5.89, 15.72, 31.84], [1.36, 2.4, 42.58], [4.05, 3.29, 42.76], [4.05, 3.29, 40.0], [1.36, 2.39, 39.98], [1.37, 2.39, 37.29], [4.05, 3.29, 37.29], [4.04, 3.31, 34.63], [1.36, 2.39, 34.6], [1.4, 2.3, 31.93], [4.02, 3.16, 32.0], [4.94, 0.61, 42.58], [7.62, 1.5, 42.76], [7.62, 1.5, 40.0], [4.94, 0.61, 39.98], [4.94, 0.61, 37.29], [7.62, 1.5, 37.29], [7.63, 1.52, 34.58], [4.96, 0.6, 34.61], [4.92, 0.52, 31.95], [7.61, 1.48, 31.81]], "largest_force_eV_per_A": 0.073}, "notes_on_the_results": {"warnings": ["The Fermi level has reached r²SCAN's own valence band, whose carriers hold it back, so the barriers are less sure. The edges are read just behind the relaxed atoms.", "A negative barrier's size isn't reliable, since the edges were corrected after the charge had settled, and the k-mesh misses the band's extremum. It means that there is little or no barrier, and that the other is about the gap.", "ScAs has few states at its Fermi level, which its faces, strain or doping can therefore move, and it's calculated without spin–orbit coupling.", "The joined cell has rearranged, moving an atom of Te in Te by 1.6 Å, and another search could end elsewhere."]}, "run_times": ["structure search with the learned potential PET-MAD and D3 (208 atoms): 351 s on 16 vCPUs (AMD EPYC).", "r²SCAN+rVV10 potentials and edges of a bulk crystal in our DFT code (3 atoms): 4 s on 16 vCPUs (AMD EPYC).", "HSE06 band edges of a bulk crystal in our DFT code (3 atoms): 7 s on 16 vCPUs (AMD EPYC).", "r²SCAN+rVV10 relaxation of a slab in our DFT code, 3 runs (100 to 208 atoms): 78 to 3,266 s each on 16 vCPUs (AMD EPYC, Intel Xeon).", "r²SCAN+rVV10 single point of a slab in our DFT code (208 atoms): 398 s on 60 vCPUs (Intel Xeon).", "r²SCAN+rVV10 single point of a slab in our DFT code, 2 runs (100 to 108 atoms): 270 to 291 s each on 16 vCPUs (Intel Xeon)."]}